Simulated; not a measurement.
{"formula": "K2IrH2F8", "space_group": "P2_1/c", "property": "effective masses", "method": {"name": "r²SCAN without spin–orbit coupling or phonons, as the bare bands' conductivity masses, averaged over each edge's carriers at 300 K", "program": "The DFT code and BoltzTraP2 26.3.1"}, "notes": ["A carrier's mass is the harmonic mean over directions.", "The distance to the next band is the least at one k-point, among the states within 0.1 eV of the edge.", "A density-of-states mass is that of one band with both spins which would hold as many carriers.", "Spin–orbit coupling on its heavy atoms can change the masses markedly.", "The moments are held in their order, which a real crystal may have lost at 300 K. Another order, even of nearly the same energy, can halve or double a heavy mass.", "Values are capped at 50 mₑ. A heavier mass is only rough, and the interpolation's noise can make it far too light.", "The remaining notes are on the crystal's structure and ground state.", "With spin–orbit coupling a gap in r²SCAN is usually too narrow, so it needn't be nearer the real one than the gap without.", "The magnetic orders were compared without spin–orbit coupling, which is strong on Ir, and can change which is lowest.", "r²SCAN can choose the wrong magnetic order, or give one to a crystal that really has none."], "caution": "Some of these results are doubtful; see the notes after them.", "structure": {"cell": {"a": 5.325, "b": 8.054, "c": 8.59, "beta": 92.15}, "sites": [["K", "4e", 0.4241, 0.1852, 0.7081], ["Ir", "2a", 0, 0, 0], ["H", "4e", 0.1402, 0.6649, 0.0547], ["F", "4e", 0.0924, 0.2365, 0.9623], ["F", "4e", 0.1792, 0.005, 0.1989], ["F", "4e", 0.2991, 0.5679, 0.3997], ["F", "4e", 0.3035, 0.6116, 0.0628]], "relaxed_in": "r²SCAN", "starting_structure": "a guess, made by putting other elements into another crystal's structure, and relaxing or resizing it with learned potentials"}, "values": {"electron_mass_mₑ": "over 50", "electron_masses_by_direction_mₑ": {"along a": 25, "normal to the ab plane": "over 50", "along b": "over 50"}, "electron_density_of_states_mass_mₑ": 21, "effective_density_of_conduction_states_at_300_K_per_cm3": 2.3e+21, "conduction_bottom_at": "Γ", "distance_to_the_next_conduction_band_of_its_spin_eV": 0.0, "distance_to_the_conduction_bottom_of_the_other_spin_eV": 2.26, "hole_mass_mₑ": 43, "hole_masses_by_direction_mₑ": {"along c": 30, "along b": 34, "normal to the bc plane": "over 50"}, "hole_density_of_states_mass_mₑ": 12, "effective_density_of_valence_states_at_300_K_per_cm3": 9.8e+20, "valence_top_at": "Γ", "distance_to_the_next_valence_band_of_its_spin_eV": 0.0, "distance_to_the_valence_top_of_the_other_spin_eV": 0.26}, "ground_state": {"method": "r²SCAN", "program": "dft", "energy_above_hull_meV_per_atom": 0, "magnetic_order": "ferromagnetic", "kind_of_order_is_decided_in_this_method": false}, "notes_on_the_results": {"notes": ["Electrons, whose edge lies at Γ: 25.2 mₑ along a, 1800 normal to the ab plane and 22000 along b, with a harmonic mean of 75. Their density-of-states mass, that of one band with both spins which would hold as many carriers as all their valleys do, is 20.6 mₑ. Two bands of one spin meet at the edge, to within 5 meV. The other spin's edge lies about 2.26 eV higher.", "Holes, whose edge lies at Γ: 30.3 mₑ along c, 34.3 along b and 120 normal to the bc plane, with a harmonic mean of 42.6. Their density-of-states mass, that of one band with both spins which would hold as many carriers as all their valleys do, is 11.5 mₑ. At the edge's own wavevector, the next band of its spin lies 0.09 eV lower. Among the states within 0.1 eV of the edge, that vertical distance falls to zero. The other spin's edge lies about 0.26 eV lower.", "The gap of these bands, 0.82 eV, is well under HSE06's, 2.44, so their edges may be other states than the real ones, or have other shapes.", "The remaining notes are on the crystal's structure and ground state.", "The magnetic order is undecided, since the lowest states are too close to rank with confidence.", "Without a U, the gap in r²SCAN of a compound with moments on an open d shell can be several times too narrow."], "on_the_method": {"known_error": "We have no test on magnets or on bands as narrow as its electrons' and holes', whose masses depend strongly on the functional, and whose real carriers often hop as small polarons."}}, "run_times": {"this_property": ["r²SCAN single point with band energies, 4 runs (26 atoms, 128 k-points, spin-polarised): from 59 s (bands at 67 k-points) to 1.7 min (bands at 48 k-points) on 16 vCPUs (Intel Xeon), summing to 5.7 min.", "BoltzTraP2, band interpolation and Boltzmann transport (26 atoms, 10 bands, 83 irreducible k-points): 4 s on 4 vCPUs (AMD EPYC).", "Together these used 91 vCPU-minutes."]}}